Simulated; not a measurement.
{"material": "R-3m GeSb₂Te₄(0001) on Fm-3m Mg₂Si(111)", "family": "junctions of semiconductors and insulators", "design": {"substrate": "Mg2Si", "film": "GeSb2Te4", "fit": 1}, "method": "One abrupt interface between two stoichiometric slabs in vacuum, at 0 K, with the film strained to the substrate. Indices are on the axes of each space group's standard setting. Each crystal was relaxed beforehand in r²SCAN+rVV10 in VASP. The learned potential PET-MAD ranked its faces and endings, and with D3 chose the arrangement, and but for magnetic metals and some other magnets set the film's thinning and inner displacements and each slab's far face, which DFT holds as they are. r²SCAN+rVV10 in our DFT code (PAW, 480 eV, dipole correction) relaxed up to 6 Å on each side of the interface, and the same atoms of each slab alone, for up to three pairs of endings. The values are those of the pair with the highest work of separation less the cost of its two cuts, which is the potential's less what the bare slabs gain in DFT. Band edges are those of the unstrained bulk crystals in HSE06, plus any spin–orbit shift, lined up by the atoms' potentials in each slab's middle, and followed to the interface along any field there. The spin–orbit shifts of GeSb₂Te₄ are HSE06's own, on that build. They're how far the whole zone's edges move, against the mean potential, when the coupling is turned on.", "check_against_measurements": {"summary": "The valence offsets were compared with published measurements on 103 pairs, whatever face was measured, and the conduction offsets on 40, many of them derived from measured gaps. They were 0.91 and 0.93 eV off (root mean square). Half of the valence offsets were within 0.38 eV, but 19 missed by over 1 eV, and the worst by 3.9 eV. Sorted afterwards, those with a face that is said to be made neutral by a partly filled plane, or with a warning of a field, did no better than predicting no change, and those with a gap of over 6 eV were about 1.2 eV off. The work and the dipole are unchecked. About a fifth of the library was added after this comparison: most of its magnets, ordered alloys and semimetals, every crystal of over 24 atoms, and those with Pr, Nd or a noble gas.", "properties": {"valence offset": {"bar": "missed, with a mean error in a change of 0.92 eV, against a bar of 0.35 and 1.76 for predicting no change", "least_change_taken_as_resolved": "0.95 eV"}, "conduction offset": {"bar": "missed, with a mean error in a change of 0.70 eV, against a bar of 0.35 and 1.42 for predicting no change", "least_change_taken_as_resolved": "0.95 eV"}}}, "known_limit": "Our DFT code often warns that a k-mesh, which is shifted off Γ, lacks the crystal's symmetry. For 107 bulk crystals with that warning, the HSE06 gaps were within 0.1 eV of VASP's. Its effect on the slabs is untested.", "warnings": ["GeSb₂Te₄ is a small ordered cell, which stands for a crystal whose mixed atoms are usually disordered. Its gap and band edges may differ from a random one's by a few tenths of an eV.", "Nothing tests how far the two crystals would react in time, or whether this interface could be grown. Other faces, endings or oxygen contents can give very different values."], "caution": "Some of these results are doubtful; see the notes after them.", "substrate": {"formula": "Mg2Si", "space_group": "Fm-3m", "lattice_lengths_A": [6.322, 6.322, 6.322], "face": "(111)", "cells_in_the_ending": 1, "outer_planes_before_relaxing": "Mg, Si at 0.9 Å, Mg at 1.8 Å", "on_the_relaxed_bare_face": "each element's outermost atom lies at a depth of 0.0 Å for Mg and 0.7 Å for Si", "hse06_gap_eV": 0.54, "r2scan_rvv10_gap_without_spin_orbit_coupling_eV": 0.4, "spin_orbit_coupling_included": false, "bare_ionisation_energy_eV": 3.44, "bare_electron_affinity_eV": 2.9}, "film": {"formula": "GeSb2Te4", "space_group": "R-3m", "lattice_lengths_A": [4.26, 4.26, 41.25], "face": "(0001)", "cells_in_the_ending": 1, "outer_planes_before_relaxing": "Te, Sb at 1.7 Å", "on_the_relaxed_bare_face": "each element's outermost atom lies at a depth of 0.0 Å for Te, 1.6 Å for Sb and 5.2 Å for Ge", "note": "The lattice lengths are the unstrained crystal's, and the bare levels the strained film's.", "hse06_gap_eV": 0.12, "r2scan_rvv10_gap_without_spin_orbit_coupling_eV": 0.31, "spin_orbit_coupling_included": true, "bare_ionisation_energy_eV": 4.79, "bare_electron_affinity_eV": 4.66}, "fit": "1 cell of GeSb₂Te₄(0001) on 1 of Mg₂Si(111), with [11-20] along [10-1], in 17.3 Å² and 35 atoms; the film is strained by +4.9% and +4.9% in the plane and −6.4% along its normal", "values": {"valence_offset_eV": null, "conduction_offset_eV": null, "work_of_separation_J_per_m2": 0.66, "shortest_distance_across_A": 2.88, "interface_dipole_eV": null, "alignment": null}, "standard_errors": {}, "definitions": {"valence_offset_eV": "The film's valence edge less the substrate's.", "conduction_offset_eV": "The film's conduction edge less the substrate's.", "work_of_separation_J_per_m2": "The energy to part the interface into two relaxed slabs, with the film still strained.", "shortest_distance_across_A": "The shortest distance between an atom of the substrate and one of the film.", "interface_dipole_eV": "How far joining raises the film's levels against the substrate's, from where a common vacuum level puts them."}, "search": ["the learned potential PET-MAD, with D3's dispersion, relaxed 32 placings, and has a work of separation of 0.88 J/m² for this one", "Mg₂Si ends, before relaxing and in one cell of its face, in Mg, Si at 0.9 Å, Mg at 1.8 Å", "GeSb₂Te₄ ends, before relaxing and in one cell of its face, in Te, Sb at 1.7 Å"], "other_endings": [], "bonding": "shortest distance across 2.88 Å (Te–Mg, the film's atom first); contacts within 1.17 times their covalent radii and 0.7 Å of both atoms' shortest: Te–Mg 5.8 per nm² at 2.88 Å", "structure": {"cell_A": [[4.47, 0.0, 0.0], [-2.235, 3.871, 0.0], [0.0, 0.0, 64.0]], "symbols": "Mg Si Mg Mg Si Mg Mg Si Mg Mg Si Mg Mg Si Mg Mg Si Mg Mg Si Mg Te Sb Te Ge Te Sb Te Te Sb Te Ge Te Sb Te", "substrate_atoms": 21, "positions_from_the_learned_potential_A": [[0.0, 2.58, 7.25], [0.0, 0.0, 7.93], [2.24, 1.29, 8.92], [0.0, 0.0, 10.7], [2.24, 1.29, 11.63], [-0.0, 2.58, 12.53], [2.24, 1.29, 14.35], [0.0, 2.58, 15.27], [0.0, 0.0, 16.18], [0.0, 2.58, 18.0], [0.0, 0.0, 18.92], [2.24, 1.29, 19.83], [0.0, 0.0, 21.65], [2.24, 1.29, 22.57], [0.0, 2.58, 23.48], [2.24, 1.29, 25.3], [-0.0, 2.58, 26.18], [2.23, 3.87, 27.16], [-0.0, 2.58, 28.97], [2.23, 3.87, 29.86], [2.23, 1.29, 30.77], [0.02, 2.59, 56.75], [2.25, 1.31, 55.15], [0.02, 0.01, 53.22], [0.01, 2.61, 51.59], [2.25, 1.3, 49.95], [0.01, 0.02, 48.06], [0.01, 2.59, 46.47], [2.25, 1.3, 43.84], [0.01, 0.02, 42.25], [0.01, 2.59, 40.36], [2.24, 1.32, 38.72], [0.01, 0.01, 37.04], [0.02, 2.6, 35.21], [2.25, 1.3, 33.61]], "relaxed_positions_A": [[0.0, 2.58, 7.25], [0.0, 0.0, 7.93], [2.24, 1.29, 8.92], [0.0, 0.0, 10.7], [2.24, 1.29, 11.63], [0.0, 2.58, 12.53], [2.24, 1.29, 14.35], [0.0, 2.58, 15.27], [0.0, 0.0, 16.18], [0.0, 2.58, 18.0], [0.0, 0.0, 18.92], [2.24, 1.29, 19.83], [0.0, 0.0, 21.65], [2.24, 1.29, 22.57], [0.0, 2.58, 23.48], [2.24, 1.29, 25.3], [0.01, 2.58, 26.2], [2.25, 3.86, 27.16], [0.0, 2.58, 28.98], [2.24, 3.86, 29.89], [2.26, 1.27, 30.77], [-0.01, 2.61, 56.77], [2.23, 1.33, 55.17], [-0.01, 0.03, 53.24], [-0.01, 2.63, 51.61], [2.22, 1.32, 49.97], [-0.01, 0.04, 48.08], [-0.01, 2.61, 46.48], [2.23, 1.32, 43.86], [-0.01, 0.04, 42.27], [-0.01, 2.61, 40.37], [2.22, 1.34, 38.74], [0.01, 0.02, 37.1], [-0.02, 2.63, 35.26], [2.25, 1.31, 33.65]], "largest_force_eV_per_A": 0.01}, "notes_on_the_results": {"warnings": ["Spin–orbit coupling may close or invert GeSb₂Te₄'s gap, so its edges may be out by a few tenths of an eV.", "The comparison with measurements had no search of the whole zone, and took every spin–orbit shift from r²SCAN, so it doesn't test how the edges of GeSb₂Te₄ are found here."], "why_null": "Values of valence_offset_eV, conduction_offset_eV, interface_dipole_eV and alignment that aren't known to be sound are left out."}, "run_times": ["structure search with the learned potential PET-MAD and D3 (35 atoms): 62 s on 16 vCPUs (AMD EPYC).", "r²SCAN+rVV10 potentials and edges of a bulk crystal in our DFT code, 2 runs (3 to 7 atoms): 5 to 18 s each on 16 vCPUs (AMD EPYC, Intel Xeon).", "HSE06 band edges of a bulk crystal in our DFT code, 2 runs (3 to 7 atoms): 7 to 31 s each on 16 vCPUs (AMD EPYC).", "r²SCAN+rVV10 relaxation of a slab in our DFT code, 3 runs (14 to 35 atoms): 15 to 54 s each on 16 vCPUs (AMD EPYC, Intel Xeon).", "r²SCAN+rVV10 single point of a slab in our DFT code, 3 runs (14 to 35 atoms): 22 to 62 s each on 16 vCPUs (Intel Xeon).", "HSE06 band edges of Mg₂Si, at listed points and over the zone, in our DFT code (3 atoms): 10 s on 16 vCPUs (Intel Xeon).", "HSE06 band edges of GeSb₂Te₄, at listed points and over the zone, in our DFT code (7 atoms): 35 s on 16 vCPUs (Intel Xeon).", "HSE06 band edges of GeSb₂Te₄ over the zone, without and with spin–orbit coupling, each started from r²SCAN, in our DFT code (7 atoms): 131 s on 16 vCPUs (Intel Xeon)."]}